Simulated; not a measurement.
{"series": "Adsorption of the methylaluminium chlorides on fluorinated hexagonal La₂O₃(0001), with 15.0 F per nm²", "what_changes": "the number of Cl", "about": "These values are gathered from the members' own records, and the series may have further members that aren't given here. A pair of members is compared in the methods that have both. The methods disagree on it if two put it in opposite orders, each by more than any stated margin, and it's otherwise too close to tell if one is within that margin. Signs are counted likewise. A percentage is null where the mean size is within the margin. Agreement between methods doesn't show that they're right.", "quantities": [{"quantity": "adsorption energy, in eV", "methods_and_checks": ["Plane-wave PAW DFT, with one adsorbate in a periodic slab's cell. A learned potential proposed the poses, r²SCAN+rVV10 relaxed the best, and the other functionals took its lowest structure, which they relaxed again on metals and left as it was elsewhere, so another form may be lower in them. Each value is for the lowest structure found in which the adsorbate stays whole, counted from the clean slab and the free adsorbate, and is negative for binding. A member that reacted in every start, or in effect in its lowest structure, is missing. Reactions weren't searched for and no barrier was calculated, so a member with no remark on a lower product may be only metastable too. Members can also differ in their cell, as each one's coverage shows, and unlike surfaces in their slab's thickness and in how fully they're ended."], "members": [{"member": "AlMe3", "note": "0.8 per nm²; C bonded to the surface's La at 2.88 Å; counted from a metastable form of the clean slab; counted from the monomer, though its vapour can be largely dimers; its class is unchecked against measurements", "r²SCAN+rVV10": -1.46, "rev-vdW-DF2": -1.14, "RPBE-D3": -0.99, "HSE06-D3": -1.51, "ωB97M-V": -1.43}, {"member": "AlMe2Cl", "note": "0.8 per nm²; Cl bonded to the surface's La at 2.93 Å; counted from a metastable form of the clean slab; counted from the monomer, though its vapour can be largely dimers; its class is unchecked against measurements", "r²SCAN+rVV10": -1.76, "rev-vdW-DF2": -1.46, "RPBE-D3": -1.3, "HSE06-D3": -1.84, "ωB97M-V": -1.75}, {"member": "AlCl3", "note": "0.8 per nm²; Cl bonded to the surface's La at 3.09 Å, with 5 La–O and 5 La–F bonds of the slab opened; counted from a metastable form of the clean slab; counted from the monomer, though its vapour can be largely dimers; its class is unchecked against measurements", "r²SCAN+rVV10": -2.59, "rev-vdW-DF2": -2.1, "RPBE-D3": -1.87, "HSE06-D3": -2.66, "ωB97M-V": -2.49}], "agreement": {"margin": 0.05, "all methods": {"on_each_member's_sign": {"agree": 3, "disagree": 0}, "on_each_pair's_order": {"agree": 3, "disagree": 0}}, "rev-vdW-DF2 against r²SCAN+rVV10": {"on_each_member's_sign": {"agree": 3, "disagree": 0}, "on_each_pair's_order": {"agree": 3, "disagree": 0}, "mean_difference": 0.37, "mean_absolute_difference_as_percent_of_the_mean_size": 19.1, "mean_absolute_difference_in_changes_between_members_as_percent_of_their_mean_size": 16.8}, "RPBE-D3 against r²SCAN+rVV10": {"on_each_member's_sign": {"agree": 3, "disagree": 0}, "on_each_pair's_order": {"agree": 3, "disagree": 0}, "mean_difference": 0.55, "mean_absolute_difference_as_percent_of_the_mean_size": 28.4, "mean_absolute_difference_in_changes_between_members_as_percent_of_their_mean_size": 23.0}, "HSE06-D3 against r²SCAN+rVV10": {"on_each_member's_sign": {"agree": 3, "disagree": 0}, "on_each_pair's_order": {"agree": 3, "disagree": 0}, "mean_difference": -0.0667, "mean_absolute_difference_as_percent_of_the_mean_size": 3.4, "mean_absolute_difference_in_changes_between_members_as_percent_of_their_mean_size": 2.7}, "ωB97M-V against r²SCAN+rVV10": {"on_each_member's_sign": {"agree": 3, "disagree": 0}, "on_each_pair's_order": {"agree": 3, "disagree": 0}, "mean_difference": 0.0467, "mean_absolute_difference_as_percent_of_the_mean_size": 2.4, "mean_absolute_difference_in_changes_between_members_as_percent_of_their_mean_size": 8.0}}}]}